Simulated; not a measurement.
{"reaction": "TaI5 + SiF2 → Ta(SiF2I)I4", "what": "Insertion in the gas: SiF2 inserts into the Ta–I bond.", "about": "One reaction of two uncharged molecules in the gas. The first is a precursor for atomic layer or chemical vapour deposition, a fragment of one or the product of its earlier exchanges, and the other a co-reactant, etchant, by-product or radical that it may meet. Such reactions run where doses overlap, and are only analogues of those on a surface. The reaction was listed by rule, so the same pair may react faster in another way, and its molecules may never have been made. Each is taken as a monomer, though some, such as BH3 and many of Al's, dimerise. Formulas show which atoms are joined, and no multiple bonds.", "method": {"program": "PySCF 2.15.1, in Gaussian basis sets with density fitting. Elements beyond Kr have scalar-relativistic core potentials, and lighter ones no relativity.", "search": "The learned potential OrbMol-v2 searched each molecule's shapes, conformers and spins. It sought the path from random guesses with the bonds half made, and by drawing the free molecules together, and followed each saddle down on both sides. Isomers of one complex are taken to interconvert freely.", "structures": "The lowest few forms of each molecule and the lowest path's saddles were relaxed in ωB97X-D3(BJ), in def2-TZVP with def2-SVP on C and H. So were that path's intermediates, and the reactants' complex and the deepest one where the potential binds them by over 34 kJ/mol, in one whole spin. That functional also gave the harmonic vibrations (by finite differences), the dipoles, the Mayer bond orders and the Hirshfeld charges, whose free atoms are spherical, spin-restricted Hartree–Fock ones.", "energies": "Single points on those structures in def2-TZVPD, with no counterpoise correction. ωB97M-V is the main method, and each molecule has the spin that is lowest in it. Open shells are unrestricted, and so is a singlet saddle, pair's complex or molecule with a partly filled d shell, where ωB97X-D3(BJ) finds that lower. Those states were tested for stability only in that functional, from which the others start. The d⁰ molecules of Cr, Ru and Os were tested too, unless a doubt says otherwise, but are taken as open shells only where all four functionals prefer that by 8 kJ/mol or more, since exact exchange favours it. Other singlet molecules are restricted and untested. r²SCAN has no exact exchange, and usually puts barriers too low. Spin–orbit coupling is left out, but for the levels of free O, OH and halogen atoms, which are from separate first-order PBE0 runs in our DFT code.", "thermal_terms": "Ideal gases at 1 bar, of rigid rotors with unscaled harmonic vibrations, each in one conformer. The entropy of modes under about 100 cm⁻¹ is damped by Grimme's formula. All the methods share these terms.", "rates": "Transition-state theory from the free reactants over each saddle, with Eckart's tunnelling. That is in series with their meeting, as hard spheres 5 Å across, and with the products' parting, by detailed balance with such a meeting (or for a single product, with its falling apart at kT/h). They're forward rates, in the limit of high pressure, with any complex in a steady state. An error of 10 kJ/mol changes one eightfold at 300 °C. The shared entropies' error can be tenfold too, and isn't in the spread."}, "known_errors": ["Against measurements on small molecules, ωB97M-V missed three of our five marks. Its reaction enthalpies are off by 7 kJ/mol on average (8%) in 27 cases with no transition metal, which passed, and by 20 (24%) in 14 with one, which missed. Its 16 rates of abstraction are off threefold on average, which passed. Its 12 other rates are off twentyfold, and their changes between like cases by 106%, which missed. The worst are its only two of transition metals: Ti(NMe2)4 with NH3 is ten million times too slow, for no known reason, and Fe(CO)4 with H2, which changes spin, 20,000 times too fast. Its 20 activation energies are off by 7 kJ/mol (42%), which missed. In that order CCSD(T), which lacks that Ti case, is off by 6%, 16%, elevenfold, eightfold and 21%. Four more cases have no calculated rate. Nearly all the rates are of silanes and germanes, and none is of Mo, W, Ru, Rh or Ir, nor of an exchange between centres, a silylation, an addition to an oxo or a transfer of O.", "In 47 random cases with a rate, most of them small, a separate search from other random starts gave one over ten times higher in 1 (2%), by 300,000 times, and over ten times lower in 2.", "DFT refines only the potential's lowest saddle for a stage, unless that fails. "], "molecules": {"TaI5": {"spin": "singlet", "reacting_bonds": ["Ta–I 2.61 Å, order 1.26"], "charges_e": ["Ta +0.34"], "dipole_D": 0.01, "symmetry_number": 6}, "SiF2": {"spin": "singlet", "dipole_D": 1.09, "symmetry_number": 2}, "Ta(SiF2I)I4": {"spin": "singlet", "reacting_bonds": ["Ta–Si 2.54 Å, order 0.94", "Si–I 2.48 Å, order 0.92"], "charges_e": ["Ta +0.24", "Si +0.30"], "dipole_D": 1.06, "symmetry_number": 1}}, "the_parted_bond_in_the_product": "Ta–I 3.06 Å, order 0.48", "reaction_enthalpy_at_298_K_kJ_mol": {"ωB97M-V": -115.4, "PW6B95-D3(BJ)": -130.2, "PBE0-D3(BJ)": -136.4, "r²SCAN-D4": -130.1, "range": "21.0 kJ/mol, 16% of their mean size", "signs": "agree"}, "of_which_zero_point_kJ_mol": 7.5, "reaction_entropy_at_298_K_J_mol_K": -174.4, "ωB97M-V_reaction_free_energy_at_1_bar_kJ_mol": {"100 °C": -49.7, "200 °C": -31.6, "300 °C": -13.6, "400 °C": 4.3}, "paths": [{"whole_spin": "singlet", "tries": 64, "path": "The lowest found. A lower one may exist.", "stages": [{"no_barrier": "On the potential the free reactants can fall together into the product with no barrier. ωB97X-D3(BJ) single points at 18 places on that approach, from +9 to -166 kJ/mol over those molecules in their lowest spins, show none over 4 kJ/mol, though one between two of them wouldn't show, and that functional and basis tend to bind more than ωB97M-V does."}], "lowest_complexes_found": [{"what": "the reactants' complex", "enthalpy_over_the_free_reactants_at_298_K_kJ_mol": {"ωB97M-V": -36.7, "PW6B95-D3(BJ)": -45.2, "PBE0-D3(BJ)": -39.3, "r²SCAN-D4": -39.5, "range": "8.5 kJ/mol, 21% of their mean size", "signs": "agree"}, "entropy_at_298_K_J_mol_K": -159.7, "parting": ["Ta–I 2.81 Å, order 0.77"], "forming": ["Ta–Si 3.45 Å, order 0.03", "Si–I 2.81 Å, order 0.53"], "other_bonds_between_the_two": ["Ta–F 2.22 Å, order 0.30"], "charge_on_the_first_reactants_atoms_e": 0.09}]}], "rates": {"no_saddle": "The methods enter only by the reaction's free energy, so their agreement says nothing of the rate's error.", "°C": [100, 200, 300, 400], "log10_rate_constant_cm3_per_molecule_and_s": {"hard spheres": [-9.5, -9.5, -9.5, -9.4]}, "ωB97M-V_log10_chance_per_collision": [0.0, 0.0, 0.0, 0.0], "ωB97M-V_limited_at_300_°C_by": "the reactants' meeting, so this is only a ceiling, and the need to line up can make the real rate far lower"}, "doubts": ["A single product has to lose its energy in collisions, so at a reactor's low pressure the rate can be far lower, or the product may fall apart in another way."], "notes_on_the_results": {"doubts": ["In the product the parted bond is only 0.45 Å longer than it was, so some of it remains, as a bridge or as in a σ complex."]}, "run_times": ["search over shapes, conformers and spins, with the learned potential OrbMol-v2, 3 runs (3 to 9 atoms): 10 to 37 s each on 4 vCPUs (AMD EPYC).", "ωB97X-D3(BJ) relaxations and vibrations, and single points in four functionals, in PySCF (6 atoms): 1,069 s on 8 vCPUs (AMD EPYC).", "ωB97X-D3(BJ) relaxations and vibrations, and single points in four functionals, in PySCF (3 atoms): 40 s on 4 vCPUs (AMD EPYC).", "ωB97X-D3(BJ) relaxations and vibrations, and single points in four functionals, in PySCF (9 atoms): 2,468 s on 16 vCPUs (AMD EPYC).", "search for a reaction's path, with the learned potential OrbMol-v2 (9 atoms): 179 s on 16 vCPUs (AMD EPYC).", "ωB97X-D3(BJ) single points along a path, in PySCF (9 atoms): 1,041 s on 16 vCPUs (AMD EPYC).", "ωB97X-D3(BJ) relaxation of a complex, its vibrations, and single points in four functionals, in PySCF (9 atoms): 2,129 s on 16 vCPUs (AMD EPYC)."]}